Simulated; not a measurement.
{"material": "P-3m1 ZrSe₂(0001) on R3m MoS₂(0001)", "family": "junctions of semiconductors and insulators", "design": {"substrate": "MoS2 R3m", "film": "ZrSe2", "fit": 1}, "method": "One abrupt interface between two stoichiometric slabs in vacuum, at 0 K, with the film strained to the substrate. Indices are on the axes of each space group's standard setting. Each crystal was relaxed beforehand in r²SCAN+rVV10 in VASP. The learned potential PET-MAD ranked its faces and endings, and with D3 chose the arrangement, and but for magnetic metals and some other magnets set the film's thinning and inner displacements and each slab's far face, which DFT holds as they are. r²SCAN+rVV10 in our DFT code (PAW, 480 eV, dipole correction) relaxed up to 6 Å on each side of the interface, and the same atoms of each slab alone, for up to three pairs of endings. The values are those of the pair with the highest work of separation less the cost of its two cuts, which is the potential's less what the bare slabs gain in DFT. Band edges are those of the unstrained bulk crystals in HSE06, plus any spin–orbit shift from r²SCAN in VASP, lined up by the atoms' potentials in each slab's middle, and followed to the interface along any field there.", "check_against_measurements": {"summary": "The valence offsets were compared with published measurements on 103 pairs, whatever face was measured, and the conduction offsets on 40, many of them derived from measured gaps. They were 0.91 and 0.93 eV off (root mean square). Half of the valence offsets were within 0.38 eV, but 19 missed by over 1 eV, and the worst by 3.9 eV. Sorted afterwards, those with a face that is said to be made neutral by a partly filled plane, or with a warning of a field, did no better than predicting no change, and those with a gap of over 6 eV were about 1.2 eV off. The work and the dipole are unchecked. About a fifth of the library was added after this comparison: most of its magnets, ordered alloys and semimetals, every crystal of over 24 atoms, and those with Pr, Nd or a noble gas.", "properties": {"valence offset": {"bar": "missed, with a mean error in a change of 0.92 eV, against a bar of 0.35 and 1.76 for predicting no change", "least_change_taken_as_resolved": "0.95 eV"}, "conduction offset": {"bar": "missed, with a mean error in a change of 0.70 eV, against a bar of 0.35 and 1.42 for predicting no change", "least_change_taken_as_resolved": "0.95 eV"}}}, "known_limit": "Our DFT code often warns that a k-mesh, which is shifted off Γ, lacks the crystal's symmetry. For 107 bulk crystals with that warning, the HSE06 gaps were within 0.1 eV of VASP's. Its effect on the slabs is untested.", "warnings": ["Nothing tests how far the two crystals would react in time, or whether this interface could be grown. Other faces, endings or oxygen contents can give very different values."], "substrate": {"formula": "MoS2", "space_group": "R3m", "lattice_lengths_A": [3.178, 3.178, 18.608], "face": "(0001)", "cells_in_the_ending": 1, "outer_planes_before_relaxing": "S, Mo at 1.6 Å", "on_the_relaxed_bare_face": "each element's outermost atom lies at a depth of 0.0 Å for S and 1.6 Å for Mo", "hse06_gap_eV": 1.41, "r2scan_rvv10_gap_without_spin_orbit_coupling_eV": 1.02, "spin_orbit_coupling_included": true, "bare_ionisation_energy_eV": 5.74, "bare_electron_affinity_eV": 4.33}, "film": {"formula": "ZrSe2", "space_group": "P-3m1", "lattice_lengths_A": [3.796, 3.796, 6.192], "face": "(0001)", "cells_in_the_ending": 1, "outer_planes_before_relaxing": "Se, Zr at 1.6 Å", "on_the_relaxed_bare_face": "each element's outermost atom lies at a depth of 0.0 Å for Se and 1.6 Å for Zr", "note": "The lattice lengths are the unstrained crystal's, and the bare levels the strained film's.", "hse06_gap_eV": 0.85, "r2scan_rvv10_gap_without_spin_orbit_coupling_eV": 0.6, "spin_orbit_coupling_included": true, "bare_ionisation_energy_eV": 5.8, "bare_electron_affinity_eV": 4.95}, "fit": "3 cells of ZrSe₂(0001) on 4 of MoS₂(0001), with [01-10] along [1-210], in 35.0 Å² and 84 atoms; the film is strained by −3.3% and −3.3% in the plane and +3.4% along its normal", "values": {"valence_offset_eV": 0.01, "conduction_offset_eV": -0.56, "work_of_separation_J_per_m2": 0.3, "shortest_distance_across_A": 3.42, "interface_dipole_eV": 0.07, "alignment": "between types I and II, as the two valence edges are nearly level"}, "standard_errors": {}, "definitions": {"valence_offset_eV": "The film's valence edge less the substrate's.", "conduction_offset_eV": "The film's conduction edge less the substrate's.", "work_of_separation_J_per_m2": "The energy to part the interface into two relaxed slabs, with the film still strained.", "shortest_distance_across_A": "The shortest distance between an atom of the substrate and one of the film.", "interface_dipole_eV": "How far joining raises the film's levels against the substrate's, from where a common vacuum level puts them."}, "search": ["the learned potential PET-MAD, with D3's dispersion, relaxed 32 placings, and has a work of separation of 0.33 J/m² for this one", "MoS₂ ends, before relaxing and in one cell of its face, in S, Mo at 1.6 Å", "ZrSe₂ ends, before relaxing and in one cell of its face, in Se, Zr at 1.6 Å"], "other_endings": [], "bonding": "shortest distance across 3.42 Å (Se–S, the film's atom first); contacts within 1.17 times their covalent radii and 0.7 Å of both atoms' shortest: none", "structure": {"cell_A": [[6.355, 0.0, 0.0], [-3.178, 5.504, 0.0], [0.0, 0.0, 60.48]], "symbols": "S Mo S S Mo S S Mo S S Mo S S Mo S S Mo S S Mo S S Mo S S Mo S S Mo S S Mo S S Mo S S Mo S S Mo S S Mo S S Mo S Se Zr Se Se Zr Se Se Zr Se Se Zr Se Se Zr Se Se Zr Se Se Zr Se Se Zr Se Se Zr Se Se Zr Se Se Zr Se Se Zr Se", "substrate_atoms": 48, "positions_from_the_learned_potential_A": [[1.59, 0.93, 6.71], [1.59, 2.76, 8.27], [1.59, 0.93, 9.82], [-0.0, 0.0, 12.86], [-0.0, 1.83, 14.41], [0.0, 0.0, 15.96], [-0.0, 1.83, 19.06], [1.59, 0.92, 20.61], [0.0, 1.83, 22.17], [1.59, 0.9, 25.19], [1.59, 2.73, 26.75], [1.59, 0.9, 28.31], [-0.0, 3.68, 6.71], [3.18, 0.01, 8.27], [-0.0, 3.68, 9.82], [4.77, 2.75, 12.86], [-1.59, 4.59, 14.41], [-1.59, 2.75, 15.96], [-1.59, 4.59, 19.06], [-0.0, 3.67, 20.61], [-1.59, 4.59, 22.17], [0.0, 3.65, 25.19], [-0.0, 5.49, 26.75], [0.01, 3.65, 28.3], [4.76, 0.93, 6.71], [-1.59, 2.76, 8.27], [4.76, 0.93, 9.82], [3.18, 0.0, 12.86], [3.18, 1.83, 14.41], [3.18, 0.0, 15.96], [3.18, 1.83, 19.06], [4.77, 0.92, 20.61], [3.18, 1.83, 22.17], [4.76, 0.9, 25.19], [4.76, 2.73, 26.75], [4.76, 0.9, 28.3], [3.18, 3.68, 6.71], [-0.0, 0.01, 8.27], [3.18, 3.68, 9.82], [1.59, 2.75, 12.86], [1.59, 4.59, 14.41], [1.59, 2.75, 15.96], [1.59, 4.59, 19.06], [3.18, 3.67, 20.61], [1.59, 4.59, 22.17], [3.18, 3.65, 25.19], [3.18, 5.49, 26.75], [3.18, 3.66, 28.31], [1.62, 4.24, 53.77], [3.74, 4.23, 52.15], [2.68, 2.4, 50.53], [1.63, 4.23, 47.52], [3.75, 4.23, 45.9], [2.68, 2.4, 44.27], [1.63, 4.23, 41.12], [3.75, 4.23, 39.49], [2.68, 2.4, 37.86], [1.62, 4.25, 34.85], [3.74, 4.24, 33.25], [2.68, 2.42, 31.61], [1.62, 0.57, 53.77], [3.74, 0.56, 52.15], [-0.5, 4.24, 50.53], [1.63, 0.56, 47.52], [3.75, 0.56, 45.9], [-0.49, 4.23, 44.27], [1.63, 0.56, 41.12], [3.75, 0.56, 39.49], [-0.49, 4.23, 37.86], [1.63, 0.59, 34.85], [3.74, 0.58, 33.22], [-0.51, 4.26, 31.62], [4.8, 2.4, 53.77], [0.56, 2.39, 52.15], [5.85, 0.57, 50.53], [4.8, 2.4, 47.52], [0.57, 2.4, 45.9], [5.86, 0.56, 44.27], [4.8, 2.4, 41.12], [0.57, 2.4, 39.49], [5.86, 0.56, 37.86], [4.8, 2.42, 34.85], [0.56, 2.41, 33.23], [5.87, 0.58, 31.61]], "relaxed_positions_A": [[1.59, 0.93, 6.71], [1.59, 2.76, 8.27], [1.59, 0.93, 9.82], [0.0, 0.0, 12.86], [0.0, 1.83, 14.41], [0.0, 0.0, 15.96], [0.0, 1.83, 19.06], [1.59, 0.92, 20.61], [0.0, 1.83, 22.17], [1.59, 0.91, 25.21], [1.6, 2.74, 26.76], [1.59, 0.91, 28.32], [-0.0, 3.68, 6.71], [3.18, 0.01, 8.27], [-0.0, 3.68, 9.82], [4.77, 2.75, 12.86], [-1.59, 4.59, 14.41], [-1.59, 2.75, 15.96], [-1.59, 4.59, 19.06], [0.0, 3.67, 20.61], [-1.59, 4.59, 22.17], [0.01, 3.66, 25.2], [0.0, 5.49, 26.76], [0.01, 3.65, 28.3], [4.76, 0.93, 6.71], [-1.59, 2.76, 8.27], [4.76, 0.93, 9.82], [3.18, 0.0, 12.86], [3.18, 1.83, 14.41], [3.18, 0.0, 15.96], [3.18, 1.83, 19.06], [4.77, 0.92, 20.61], [3.18, 1.83, 22.17], [4.77, 0.91, 25.2], [4.77, 2.74, 26.76], [4.76, 0.91, 28.31], [3.18, 3.68, 6.71], [-0.0, 0.01, 8.27], [3.18, 3.68, 9.82], [1.59, 2.75, 12.86], [1.59, 4.59, 14.41], [1.59, 2.75, 15.96], [1.59, 4.59, 19.06], [3.18, 3.67, 20.61], [1.59, 4.59, 22.17], [3.18, 3.66, 25.21], [3.18, 5.5, 26.76], [3.18, 3.67, 28.31], [1.61, 4.25, 53.8], [3.73, 4.24, 52.18], [2.67, 2.42, 50.56], [1.62, 4.25, 47.56], [3.74, 4.25, 45.93], [2.68, 2.41, 44.3], [1.62, 4.25, 41.15], [3.74, 4.25, 39.53], [2.68, 2.41, 37.9], [1.62, 4.25, 34.87], [3.74, 4.25, 33.25], [2.68, 2.41, 31.62], [1.61, 0.58, 53.8], [3.73, 0.57, 52.18], [-0.5, 4.25, 50.56], [1.62, 0.58, 47.56], [3.74, 0.58, 45.93], [-0.5, 4.24, 44.3], [1.62, 0.58, 41.15], [3.74, 0.58, 39.53], [-0.5, 4.24, 37.9], [1.62, 0.58, 34.87], [3.74, 0.58, 33.24], [-0.5, 4.26, 31.63], [4.79, 2.42, 53.8], [0.56, 2.41, 52.18], [5.85, 0.58, 50.56], [4.8, 2.41, 47.56], [0.57, 2.41, 45.93], [5.86, 0.58, 44.3], [4.8, 2.41, 41.15], [0.57, 2.41, 39.53], [5.86, 0.58, 37.9], [4.8, 2.41, 34.87], [0.56, 2.41, 33.24], [5.87, 0.58, 31.62]], "largest_force_eV_per_A": 0.028}, "notes_on_the_results": {"warnings": ["In the slab of ZrSe₂, the elements' potentials have shifted from the bulk's by amounts that differ by 0.35 eV, and their mean places its edges."]}, "run_times": ["structure search with the learned potential PET-MAD and D3 (84 atoms): 85 s on 16 vCPUs (Intel Xeon).", "r²SCAN+rVV10 potentials and edges of a bulk crystal in our DFT code, 2 runs (3 atoms): 6 to 9 s each on 16 vCPUs (AMD EPYC).", "HSE06 band edges of a bulk crystal in our DFT code, 2 runs (3 atoms): 7 to 17 s each on 16 vCPUs (AMD EPYC).", "r²SCAN+rVV10 relaxation of a slab in our DFT code, 3 runs (36 to 84 atoms): 38 to 332 s each on 16 vCPUs (Intel Xeon).", "r²SCAN+rVV10 single point of a slab in our DFT code, 3 runs (36 to 84 atoms): 27 to 111 s each on 16 vCPUs (Intel Xeon)."]}